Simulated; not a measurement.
{"property": "binding of a point defect to a dislocation", "host": "Rh", "host_structure": "fcc", "dislocation": "1/2⟨110⟩ edge dislocation", "burgers_vector": "1/2⟨110⟩, 2.67 Å long", "line": "⟨112⟩", "glide_plane": "{111}", "defect": "S in place of Rh", "series": ["Substitutes for Rh, and its vacancy, at the 1/2⟨110⟩ edge dislocation in Rh, by defect", "S in place of Rh at the dislocations of Rh, by dislocation", "Substitutional S at the 1/2⟨110⟩ edge dislocation in fcc elements, by host"], "definition": "The defect's energy in the perfect crystal less that at its best place found at the core, each over the same cell without it, so that a positive value means attraction. The defect is defined by the atoms added and removed, and may take any shape.", "cell": "A periodic cell of 744 atoms, 9.3 Å long along the line, has two straight dislocations of opposite sign. Each lies 24 Å from the nearest other, and the cell was strained to cancel its mean normal stresses across the line, which leaves shear stresses of up to 1.4 GPa. Like dislocations repeat every 42 Å on a glide plane, which makes a split or spread core narrower than a lone one. One dislocation takes the defect.", "method": "Plane-wave PAW DFT in our DFT code, at 0 K, with no vibrations or spin–orbit coupling. Every run has a cutoff of 330 eV (the middle of its fade, and below the program's default for many elements), with our DFT code's larger frozen core for Rh, and Gaussian smearing of 0.25 eV. PBEsol relaxed the structures, at its own lattice. The values in r²SCAN and RPBE are single points on those, scaled to each one's own volume. Each supercell's energy follows our DFT code's search for lower electronic states, magnetic ones included. The reference is a perfect supercell of 288 atoms with the same length along the line. Forces are under 0.02 eV/Å, with the atoms over 11 Å across the line from the defect held, on a 1×1×2 k-mesh that is shifted by a quarter step. Half-shifted meshes of 2×2×7 and 3×3×7 in the two cells, run from the same moments with no new search, change PBEsol's binding by +0.03 eV, which is added to each method's value. They also decide between places within 0.08 eV.", "search": "At the core the learned potential PET-MAD made 47 relaxations, from unlike sites and from random leaps. DFT relaxed 5 structures: the lowest of those and some sites picked for their strain or bonding. The perfect crystal was searched likewise, with 3 in DFT.", "known_errors": "This kind of calculation narrowly missed its check against measurements. r²SCAN gave 9 of 13 bindings within a factor of 1.5 (median error 18%), while H in Al, N in Fe, O in Ta and Ag in Al were 36 to 70% too weak. Differences between like cases had 13 of 16 signs right, but a median error of 53%, where 50% was allowed. That covers only the hosts Al, Fe, Ni, Cu, Ag, Ta and W. In a test with embedded-atom potentials, this cell bound a vacancy 16% more strongly in Al and 26% more strongly in Cu than a cell over twice as wide. In 5 DFT repeats, a line at least half as long again changed the binding by 0.015 eV (3%) on average. In 11 random cases, a search twice as wide and from another seed changed none by over 0.03 eV (3%). On nine bindings in Al, Cu, Mo and W, eight of them in smaller cells, r²SCAN in VASP differed by 0.012 eV (2%) on average, and by at most 0.035 eV (9%). On 27 in Al, Nb and Ta it differed by 0.029 eV (4%) on average, and most for Fe, whose moments differed too: by 0.12 eV (14%) in Ta, and by 0.23 eV in Nb, where our DFT code found no binding. In 58 tests of r²SCAN, PBEsol and RPBE on small cells, these settings gave forces within 0.5% of those at 600 eV with the default cores.", "binding_energy_eV": {"PBEsol": 1.0, "r²SCAN": 0.94, "RPBE": 0.84}, "agreement": "All find attraction. They span 0.16 eV, or 17% of their mean size.", "by_place": {"about": "PBEsol's binding at each unlike place that it relaxed, on the relaxations' mesh, plus the finer meshes' change of the best place's binding. So the other rows can be 0.1 eV off.", "columns": ["x from the core's middle (Å)", "y", "the clean site's volume (% over the crystal's)", "nearest atoms", "binding (eV)"], "rows": [[-3.6, -0.5, -2.2, "7 Rh at 2.27–2.74 Å", 1.0], [-4.9, -0.5, -2.3, "7 Rh at 2.28–2.70 Å", 0.92], [-4.1, 1.6, 7.6, "6 Rh at 2.30–2.78 Å", 0.85], [-3.6, -2.7, -3.2, "7 Rh at 2.29–2.72 Å", 0.2], [18.7, 0.0, 0.0, "8 Rh at 2.33–2.81 Å", 0.06, "between the dislocations"]]}, "structures_in_PBEsol": {"about": "Of the main states. Atoms are given in Å from the guest, with z along the line, and at the core y normal to {111}. The crystal's nearest neighbours are 2.67 Å apart. A Löwdin charge depends on its basis, and suits only a comparison of the two places.", "clean_core": {"atoms_unlike_the_crystal's_by_common_neighbour_analysis_in_4.63_ang_of_line": {"hcp": 10, "other": 8}}, "at_the_core": {"ang_from_the_core's_middle": 3.6, "side": "the extra half-plane's (compressed)", "clean_site's_Voronoi_volume_percent_over_the_crystal's": -2.2, "nearest_atoms": "7 Rh at 2.27–2.74 Å", "ang_off_its_site": 0.5, "host_atoms_that_moved_over_0.3_bonds": 0, "Lowdin_charge_e": 0.05, "moment_added_to_the_cell_muB": 0.0, "atoms": ["S 0.00 0.00 0.00", "Rh 0.98 1.83 -0.91", "Rh -0.60 1.72 1.37", "Rh -1.26 -0.42 -1.94", "Rh 2.35 -0.43 0.16", "Rh -2.44 -0.33 0.40", "Rh 1.25 -0.45 -2.21", "Rh 1.13 -0.42 2.46", "Rh 1.16 -2.67 -0.47", "Rh -1.39 -2.64 -0.42", "Rh -2.15 1.88 -1.05", "Rh -1.37 -0.48 2.72", "Rh -0.12 -2.65 1.87", "Rh 2.39 1.80 1.49", "Rh -0.58 1.83 -3.25", "Rh -0.10 -2.65 -2.77", "Rh -0.53 3.95 -0.29"]}, "in_the_perfect_crystal": {"nearest_atoms": "8 Rh at 2.35–2.74 Å", "ang_off_its_site": 0.51, "host_atoms_that_moved_over_0.3_bonds": 0, "Lowdin_charge_e": -0.01, "moment_added_to_the_cell_muB": 0.0, "atoms": ["S 0.00 0.00 0.00", "Rh -0.98 -1.90 -0.98", "Rh 0.37 -1.89 1.36", "Rh -2.33 0.31 -0.20", "Rh -0.98 0.31 2.13", "Rh 1.71 -1.87 -0.98", "Rh -0.96 0.32 -2.53", "Rh 1.71 0.32 2.11", "Rh -0.96 2.51 0.56", "Rh 1.70 0.31 -2.52", "Rh 3.05 0.31 -0.21", "Rh 0.37 2.49 -1.75", "Rh 1.71 2.50 0.56", "Rh -2.33 -1.89 1.35", "Rh 0.37 -1.87 -3.28", "Rh 3.04 -1.87 1.34", "Rh -2.30 2.49 -1.75", "Rh 0.37 2.49 2.87"]}}, "run_times": ["PBEsol relaxation of the host alone in the dipole's cell, with a search for lower electronic states, in our DFT code (744 atoms): 226 s on one H200.", "a search of a defect's sites and shapes, with the learned potential PET-MAD, 2 runs (288 to 744 atoms): 179 to 372 s each on 16 vCPUs (AMD EPYC).", "PBEsol relaxation of the defect in the dipole's cell, with a search for lower electronic states, in our DFT code, 5 runs (744 atoms): 225 to 229 s each on one H100.", "PBEsol single point of the host alone in the dipole's cell, on a finer mesh, in our DFT code (744 atoms): 194 s on one H200.", "PBEsol single point of the defect in the dipole's cell, on a finer mesh, in our DFT code, which lacked memory, which ended unfinished, 2 runs: 2 s each on 32 vCPUs (AMD EPYC).", "PBEsol single point of the host alone in the dipole's cell, on a finer mesh, in our DFT code (744 atoms): 136 s on one H100.", "PBEsol single point of the defect in the dipole's cell, on a finer mesh, in our DFT code, 2 runs (744 atoms): 259 to 260 s each on one H100.", "r²SCAN single point of the defect in the dipole's cell, with a search for lower electronic states, in our DFT code (744 atoms): 400 s on one H100.", "r²SCAN single point of the host alone in the dipole's cell, with a search for lower electronic states, in our DFT code (744 atoms): 344 s on one H200.", "RPBE single point of the defect in the dipole's cell, with a search for lower electronic states, in our DFT code (744 atoms): 211 s on one H100.", "RPBE single point of the host alone in the dipole's cell, with a search for lower electronic states, in our DFT code (744 atoms): 210 s on one H200.", "PBEsol relaxation of the host alone in the perfect supercell, with a search for lower electronic states, in our DFT code (288 atoms): 783 s on 16 vCPUs (AMD EPYC).", "PBEsol relaxation of the defect in the perfect supercell, with a search for lower electronic states, in our DFT code, 3 runs (288 atoms): 32 to 33 s each on one H100.", "PBEsol single point of the host alone in the perfect supercell, on a finer mesh, in our DFT code (288 atoms): 35 s on one H200.", "PBEsol single point of the defect in the perfect supercell, on a finer mesh, in our DFT code (288 atoms): 31 s on one H100.", "r²SCAN single point of the defect in the perfect supercell, with a search for lower electronic states, in our DFT code (288 atoms): 45 s on one H100.", "r²SCAN single point of the host alone in the perfect supercell, with a search for lower electronic states, in our DFT code (288 atoms): 1,391 s on 16 vCPUs (AMD EPYC).", "RPBE single point of the defect in the perfect supercell, with a search for lower electronic states, in our DFT code (288 atoms): 27 s on one H100.", "RPBE single point of the host alone in the perfect supercell, with a search for lower electronic states, in our DFT code (288 atoms): 789 s on 16 vCPUs (AMD EPYC)."]}